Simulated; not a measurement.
{"material": "Fm-3m CaF₂(110) on R-3c PrAlO₃(10-14)", "family": "junctions of semiconductors and insulators", "design": {"substrate": "PrAlO3", "film": "CaF2", "fit": 1}, "method": "One abrupt interface between two stoichiometric slabs in vacuum, at 0 K, with the film strained to the substrate. Indices are on the axes of each space group's standard setting. Each crystal was relaxed beforehand in r²SCAN+rVV10 in VASP. The learned potential PET-MAD ranked its faces and endings, and with D3 chose the arrangement, and but for magnetic metals and some other magnets set the film's thinning and inner displacements and each slab's far face, which DFT holds as they are. r²SCAN+rVV10 in our DFT code (PAW, 480 eV, dipole correction) relaxed up to 6 Å on each side of the interface, and the same atoms of each slab alone, for up to three pairs of endings. The values are those of the pair with the highest work of separation less the cost of its two cuts, which is the potential's less what the bare slabs gain in DFT. Band edges are those of the unstrained bulk crystals in HSE06, plus any spin–orbit shift from r²SCAN in VASP, lined up by the atoms' potentials in each slab's middle, and followed to the interface along any field there.", "check_against_measurements": {"summary": "The valence offsets were compared with published measurements on 103 pairs, whatever face was measured, and the conduction offsets on 40, many of them derived from measured gaps. They were 0.91 and 0.93 eV off (root mean square). Half of the valence offsets were within 0.38 eV, but 19 missed by over 1 eV, and the worst by 3.9 eV. Sorted afterwards, those with a face that is said to be made neutral by a partly filled plane, or with a warning of a field, did no better than predicting no change, and those with a gap of over 6 eV were about 1.2 eV off. The work and the dipole are unchecked. About a fifth of the library was added after this comparison: most of its magnets, ordered alloys and semimetals, every crystal of over 24 atoms, and those with Pr, Nd or a noble gas.", "properties": {"valence offset": {"bar": "missed, with a mean error in a change of 0.92 eV, against a bar of 0.35 and 1.76 for predicting no change", "least_change_taken_as_resolved": "0.95 eV"}, "conduction offset": {"bar": "missed, with a mean error in a change of 0.70 eV, against a bar of 0.35 and 1.42 for predicting no change", "least_change_taken_as_resolved": "0.95 eV"}}}, "known_limit": "Our DFT code often warns that a k-mesh, which is shifted off Γ, lacks the crystal's symmetry. For 107 bulk crystals with that warning, the HSE06 gaps were within 0.1 eV of VASP's. Its effect on the slabs is untested.", "warnings": ["The 4f electrons of Pr are held in the core, as for a trivalent atom, by pslibrary's PAW files with an added f projector that was set by agreement with VASP.", "In real PrAlO₃, 4f levels can lie inside this gap, which may then be narrower by over 1 eV, with a higher valence edge, and neither code has them.", "Nothing tests how far the two crystals would react in time, or whether this interface could be grown. Other faces, endings or oxygen contents can give very different values."], "caution": "Some of these results are doubtful; see the notes after them.", "substrate": {"formula": "PrAlO3", "space_group": "R-3c", "lattice_lengths_A": [5.335, 5.335, 12.949], "face": "(10-14)", "cells_in_the_ending": 1, "outer_planes_before_relaxing": "O₂, Pr₂Al₂O₂ at 1.2 Å, O₄ at 2.5 Å (the cut goes through a plane of O₄, and leaves it partly filled, with O₂)", "on_the_relaxed_bare_face": "each element's outermost atom lies at a depth of 0.0 Å for O, 1.0 Å for Pr and 1.1 Å for Al", "hse06_gap_eV": 5.44, "r2scan_rvv10_gap_without_spin_orbit_coupling_eV": 4.48, "spin_orbit_coupling_included": true, "bare_ionisation_energy_eV": 7.9, "bare_electron_affinity_eV": 2.45}, "film": {"formula": "CaF2", "space_group": "Fm-3m", "lattice_lengths_A": [5.427, 5.427, 5.427], "face": "(110)", "cells_in_the_ending": 1, "outer_planes_before_relaxing": "CaF₂, CaF₂ at 1.9 Å", "on_the_relaxed_bare_face": "each element's outermost atom lies at a depth of 0.0 Å for F and 0.2 Å for Ca", "note": "The lattice lengths are the unstrained crystal's, and the bare levels the strained film's.", "hse06_gap_eV": 9.49, "r2scan_rvv10_gap_without_spin_orbit_coupling_eV": 7.94, "spin_orbit_coupling_included": false, "bare_ionisation_energy_eV": 8.77, "bare_electron_affinity_eV": -0.72}, "fit": "2 cells of CaF₂(110) on 1 of PrAlO₃(10-14), with [001] along [1-210], in 40.1 Å² and 130 atoms; the film is strained by −1.7% and −2.0% in the plane and +1.8% along its normal", "values": {"valence_offset_eV": -2.78, "conduction_offset_eV": 1.27, "work_of_separation_J_per_m2": 1.06, "shortest_distance_across_A": 2.25, "interface_dipole_eV": -1.9, "alignment": "straddling (type I), with the lower conduction edge in PrAlO₃ and the higher valence edge in PrAlO₃"}, "standard_errors": {}, "definitions": {"valence_offset_eV": "The film's valence edge less the substrate's.", "conduction_offset_eV": "The film's conduction edge less the substrate's.", "work_of_separation_J_per_m2": "The energy to part the interface into two relaxed slabs, with the film still strained.", "shortest_distance_across_A": "The shortest distance between an atom of the substrate and one of the film.", "interface_dipole_eV": "How far joining raises the film's levels against the substrate's, from where a common vacuum level puts them."}, "search": ["the learned potential PET-MAD, with D3's dispersion, relaxed 32 placings, and has a work of separation of 1.23 J/m² for this one", "PrAlO₃ ends, before relaxing and in one cell of its face, in O₂, Pr₂Al₂O₂ at 1.2 Å, O₄ at 2.5 Å (the cut goes through a plane of O₄, and leaves it partly filled, with O₂)", "CaF₂ ends, before relaxing and in one cell of its face, in CaF₂, CaF₂ at 1.9 Å", "the potential has no spin, and was given La in place of Pr"], "other_endings": [], "bonding": "shortest distance across 2.25 Å (Ca–O, the film's atom first); contacts within 1.17 times their covalent radii and 0.7 Å of both atoms' shortest: Ca–O 5.0 per nm² at 2.25 Å, F–Pr 10.0 per nm² at 2.70–2.80 Å", "structure": {"cell_A": [[5.335, 0.0, 0.0], [0.0, 7.522, 0.0], [0.0, 0.0, 51.2]], "symbols": "O O Pr Pr Al Al O O O O O O Pr Pr Al Al O O O O O O Pr Pr Al Al O O O O O O Pr Pr Al Al O O O O O O Pr Pr Al Al O O O O O O Pr Pr Al Al O O O O O O Pr Pr Al Al O O O O Ca F F Ca F F Ca F F Ca F F Ca F F Ca F F Ca F F Ca F F Ca F F Ca F F Ca F F Ca F F Ca F F Ca F F Ca F F Ca F F Ca F F Ca F F Ca F F Ca F F", "substrate_atoms": 70, "positions_from_the_learned_potential_A": [[1.67, 3.67, 6.85], [3.66, 7.43, 6.85], [2.66, 1.77, 7.81], [2.68, 5.53, 7.81], [5.12, 7.42, 7.95], [0.21, 3.66, 7.95], [0.04, 1.77, 7.82], [5.29, 5.53, 7.82], [3.9, 3.61, 8.97], [1.43, 7.37, 8.97], [4.14, 7.47, 9.46], [1.19, 3.7, 9.46], [5.32, 5.53, 10.56], [0.01, 1.77, 10.56], [2.67, 3.66, 10.55], [2.66, 7.42, 10.55], [2.77, 5.54, 10.54], [2.57, 1.78, 10.54], [1.21, 7.33, 11.76], [4.12, 3.57, 11.76], [1.46, 3.77, 12.04], [3.87, 0.01, 12.04], [2.67, 1.79, 13.23], [2.67, 5.55, 13.23], [-0.0, 7.43, 13.23], [0.0, 3.67, 13.23], [0.22, 1.79, 13.23], [5.11, 5.55, 13.23], [3.89, 3.52, 14.45], [1.44, 7.29, 14.45], [4.11, 0.08, 14.66], [1.22, 3.84, 14.66], [-0.0, 5.57, 15.88], [0.0, 1.81, 15.88], [2.67, 3.69, 15.88], [2.67, 7.45, 15.88], [2.89, 5.57, 15.88], [2.45, 1.81, 15.88], [1.22, 7.31, 17.1], [4.11, 3.55, 17.1], [1.44, 3.86, 17.32], [3.89, 0.1, 17.32], [2.67, 1.83, 18.53], [2.67, 5.6, 18.53], [-0.0, 7.48, 18.53], [-0.0, 3.72, 18.53], [0.22, 1.83, 18.53], [5.11, 5.6, 18.53], [3.86, 3.61, 19.69], [1.48, 7.38, 19.69], [4.13, 0.06, 20.02], [1.2, 3.82, 20.02], [5.32, 5.61, 21.16], [0.02, 1.85, 21.16], [2.68, 3.73, 21.25], [2.66, 7.49, 21.25], [2.78, 5.61, 21.17], [2.56, 1.85, 21.18], [1.12, 7.43, 22.23], [4.21, 3.67, 22.23], [1.58, 3.8, 22.92], [3.76, 0.03, 22.91], [2.65, 1.84, 24.26], [2.69, 5.6, 24.28], [0.12, 7.49, 23.67], [5.21, 3.73, 23.67], [0.09, 1.86, 23.8], [5.25, 5.62, 23.81], [3.92, 3.69, 24.94], [1.41, 7.45, 24.94], [2.65, 1.76, 44.16], [3.94, 7.4, 44.34], [1.36, 7.4, 44.35], [5.32, 7.4, 42.45], [1.33, 1.76, 42.35], [3.97, 1.76, 42.35], [2.65, 1.76, 40.4], [4.01, 7.41, 40.43], [1.3, 7.41, 40.43], [5.32, 7.41, 38.47], [1.34, 1.77, 38.47], [3.97, 1.76, 38.47], [2.65, 1.77, 36.51], [4.0, 7.41, 36.51], [1.3, 7.41, 36.51], [5.32, 7.41, 34.56], [1.34, 1.77, 34.56], [3.97, 1.76, 34.56], [2.65, 1.77, 32.61], [4.0, 7.41, 32.61], [1.3, 7.41, 32.61], [5.31, 7.41, 30.7], [1.34, 1.74, 30.61], [3.97, 1.79, 30.63], [2.64, 1.76, 28.66], [4.07, 7.43, 28.73], [1.39, 7.38, 28.66], [0.17, 7.39, 26.85], [1.35, 2.0, 26.68], [3.93, 1.47, 26.54], [2.65, 5.52, 44.16], [3.94, 3.64, 44.34], [1.36, 3.64, 44.35], [5.32, 3.64, 42.45], [1.33, 5.52, 42.35], [3.97, 5.52, 42.35], [2.65, 5.53, 40.4], [4.01, 3.64, 40.43], [1.3, 3.64, 40.43], [5.32, 3.65, 38.47], [1.34, 5.53, 38.47], [3.97, 5.53, 38.47], [2.65, 5.53, 36.51], [4.0, 3.65, 36.51], [1.3, 3.65, 36.51], [5.32, 3.65, 34.56], [1.34, 5.53, 34.56], [3.97, 5.53, 34.56], [2.65, 5.53, 32.61], [4.0, 3.65, 32.61], [1.3, 3.65, 32.61], [5.33, 3.64, 30.7], [1.34, 5.55, 30.63], [3.97, 5.5, 30.61], [2.66, 5.52, 28.67], [3.92, 3.62, 28.66], [1.24, 3.67, 28.74], [5.14, 3.63, 26.85], [1.37, 5.23, 26.54], [3.95, 5.77, 26.66]], "relaxed_positions_A": [[1.67, 3.67, 6.85], [3.66, 7.43, 6.85], [2.66, 1.77, 7.81], [2.68, 5.53, 7.81], [5.12, 7.42, 7.95], [0.21, 3.66, 7.95], [0.04, 1.77, 7.82], [5.29, 5.53, 7.82], [3.9, 3.61, 8.97], [1.43, 7.37, 8.97], [4.14, 7.47, 9.46], [1.19, 3.7, 9.46], [5.32, 5.53, 10.56], [0.01, 1.77, 10.56], [2.67, 3.66, 10.55], [2.66, 7.42, 10.55], [2.77, 5.54, 10.54], [2.57, 1.78, 10.54], [1.21, 7.33, 11.76], [4.12, 3.57, 11.76], [1.46, 3.77, 12.04], [3.87, 0.01, 12.04], [2.67, 1.79, 13.23], [2.67, 5.55, 13.23], [0.0, 7.43, 13.23], [0.0, 3.67, 13.23], [0.22, 1.79, 13.23], [5.11, 5.55, 13.23], [3.89, 3.52, 14.45], [1.44, 7.29, 14.45], [4.11, 0.08, 14.66], [1.22, 3.84, 14.66], [0.0, 5.57, 15.88], [0.0, 1.81, 15.88], [2.67, 3.69, 15.88], [2.67, 7.45, 15.88], [2.89, 5.57, 15.88], [2.45, 1.81, 15.88], [1.22, 7.31, 17.1], [4.11, 3.55, 17.1], [1.44, 3.86, 17.32], [3.89, 0.1, 17.32], [2.67, 1.83, 18.53], [2.67, 5.6, 18.53], [0.0, 7.48, 18.53], [0.0, 3.72, 18.53], [0.22, 1.83, 18.53], [5.11, 5.6, 18.53], [3.84, 3.61, 19.68], [1.5, 7.37, 19.68], [4.15, 0.08, 20.05], [1.18, 3.83, 20.05], [5.31, 5.63, 21.14], [0.03, 1.87, 21.14], [2.69, 3.74, 21.23], [2.65, 7.5, 21.23], [2.8, 5.62, 21.21], [2.54, 1.86, 21.22], [1.1, 7.44, 22.2], [4.24, 3.68, 22.2], [1.59, 3.82, 22.94], [3.74, 0.05, 22.94], [2.64, 1.86, 24.16], [2.69, 5.62, 24.18], [0.13, 7.5, 23.66], [5.2, 3.75, 23.66], [0.09, 1.88, 23.77], [5.24, 5.64, 23.78], [3.9, 3.71, 24.91], [1.43, 7.47, 24.91], [2.66, 1.79, 44.08], [3.95, 7.43, 44.26], [1.37, 7.43, 44.27], [5.32, 7.43, 42.36], [1.33, 1.79, 42.27], [3.98, 1.79, 42.27], [2.66, 1.79, 40.32], [4.01, 7.43, 40.35], [1.31, 7.43, 40.35], [5.32, 7.43, 38.38], [1.34, 1.79, 38.38], [3.97, 1.79, 38.38], [2.66, 1.79, 36.43], [4.01, 7.43, 36.43], [1.31, 7.43, 36.43], [5.32, 7.43, 34.48], [1.34, 1.79, 34.48], [3.97, 1.79, 34.48], [2.66, 1.79, 32.52], [4.01, 7.43, 32.52], [1.31, 7.43, 32.52], [5.32, 7.43, 30.6], [1.34, 1.77, 30.56], [3.97, 1.81, 30.58], [2.65, 1.78, 28.57], [4.05, 7.45, 28.7], [1.38, 7.41, 28.62], [0.18, 7.43, 26.78], [1.34, 2.04, 26.63], [3.93, 1.5, 26.51], [2.66, 5.55, 44.08], [3.95, 3.67, 44.26], [1.37, 3.67, 44.27], [5.32, 3.67, 42.36], [1.33, 5.55, 42.27], [3.98, 5.55, 42.27], [2.66, 5.55, 40.32], [4.01, 3.67, 40.35], [1.31, 3.67, 40.35], [5.32, 3.67, 38.38], [1.34, 5.55, 38.38], [3.97, 5.55, 38.38], [2.66, 5.55, 36.43], [4.01, 3.67, 36.43], [1.31, 3.67, 36.43], [5.32, 3.67, 34.48], [1.34, 5.55, 34.48], [3.97, 5.55, 34.48], [2.66, 5.55, 32.52], [4.01, 3.67, 32.52], [1.31, 3.67, 32.52], [5.33, 3.67, 30.6], [1.34, 5.57, 30.58], [3.97, 5.53, 30.56], [2.67, 5.55, 28.57], [3.94, 3.65, 28.62], [1.26, 3.7, 28.7], [5.14, 3.67, 26.78], [1.39, 5.26, 26.52], [3.97, 5.81, 26.62]], "largest_force_eV_per_A": 0.043}, "notes_on_the_results": {"warnings": ["PrAlO₃'s bare levels, and so the dipole, are those of its partly filled plane, and may be far from a real surface's. So may the line-up, where the crystals hardly bond."]}, "run_times": ["structure search with the learned potential PET-MAD and D3 (130 atoms): 223 s on 16 vCPUs (Intel Xeon).", "r²SCAN+rVV10 potentials and edges of a bulk crystal in our DFT code, 2 runs (3 to 10 atoms): 9 to 10 s each on 16 vCPUs (AMD EPYC, Intel Xeon).", "HSE06 band edges of a bulk crystal in our DFT code (10 atoms): 59 s on 16 vCPUs (AMD EPYC).", "HSE06 band edges of a bulk crystal in our DFT code (3 atoms): 5 s on 16 vCPUs (Intel Xeon).", "r²SCAN+rVV10 relaxation of a slab in our DFT code, 3 runs (60 to 130 atoms): 52 to 408 s each on 16 vCPUs (AMD EPYC).", "r²SCAN+rVV10 single point of a slab in our DFT code, 3 runs (60 to 130 atoms): 37 to 178 s each on 16 vCPUs (AMD EPYC)."]}